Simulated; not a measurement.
{"formula": "LaBi3V4O16", "space_group": "C222", "property": "elastic stiffness", "method": {"name": "r²SCAN, from the stresses under strains of about 1% with the atoms relaxed, at 0 K", "program": "dft", "known_error": "In our tests of r²SCAN on semiconductors and insulators without moments, the bulk modulus was typically 6% from the measured one (167 crystals), and the shear modulus 4%, mostly too high (57)."}, "notes": ["The constants are the independent ones, in Voigt's notation, with x along a and y in the plane of a and b.", "The first three moduli are a polycrystal's, as Hill's means of Reuss's and Voigt's bounds, and they give the sound speeds and the Debye temperature. The hydrostatic bulk modulus is a single crystal's, in the limit of zero pressure. The minimum conductivity is Cahill's estimate of what vibrations alone would carry in the same solid fully disordered, at high temperature, and isn't the crystal's.", "An elastically stable crystal can still have unstable vibrations.", "The values leave out spin–orbit coupling.", "The remaining notes are on the crystal's structure and ground state.", "With spin–orbit coupling a gap in r²SCAN is usually too narrow, so it needn't be nearer the real one than the gap without."], "caution": "Some of these results are doubtful; see the notes after them.", "structure": {"cell": {"a": 6.47, "b": 10.374, "c": 10.4}, "sites": [["La", "2a", 0, 0, 0], ["Bi", "2c", 0.5, 0, 0.5], ["Bi", "4k", 0.25, 0.25, 0.253], ["V", "2b", 0, 0.5, 0], ["V", "2d", 0, 0, 0.5], ["V", "4k", 0.25, 0.25, 0.7449], ["O", "8l", 0.0803, 0.3406, 0.6559], ["O", "8l", 0.0806, 0.1613, 0.8346], ["O", "8l", 0.1663, 0.4093, 0.0904], ["O", "8l", 0.1682, 0.0903, 0.4099]], "relaxed_in": "r²SCAN", "starting_structure": "a guess, made by putting other elements into another crystal's structure, and relaxing or resizing it with learned potentials"}, "values": {"bulk_modulus_GPa": 121, "shear_modulus_GPa": 36.3, "young_modulus_GPa": 98.9, "poisson_ratio": 0.36, "elastically_stable": true, "elastic_constants_GPa": {"C11": 285, "C12": 86.4, "C13": 86.8, "C22": 131, "C23": 114, "C33": 132, "C44": 77.3, "C55": 36.2, "C66": 36.2}, "density_g_per_cm3": 5.83, "hydrostatic_bulk_modulus_GPa": 117, "bulk_modulus_bounds_GPa": [117, 125], "shear_modulus_bounds_GPa": [25.2, 47.3], "universal_anisotropy_index": 4.4, "bulk_over_shear_modulus": 3.34, "young_moduli_along_x_y_z_GPa": [224, 31.4, 31.7], "linear_compressibilities_along_x_y_z_per_TPa": [1.32, 3.74, 3.46], "longitudinal_sound_speed_km_per_s": 5.39, "transverse_sound_speed_km_per_s": 2.49, "mean_sound_speed_km_per_s": 2.81, "debye_temperature_K": 343, "minimum_lattice_thermal_conductivity_W_per_m_K": 0.97}, "ground_state": {"method": "r²SCAN", "program": "dft", "energy_above_hull_meV_per_atom": 3, "magnetic_order": "none"}, "notes_on_the_results": {"notes": ["The crystal is so anisotropic that its polycrystal's shear modulus, and what follows from that, is only a rough guide.", "The remaining notes are on the crystal's structure and ground state.", "Without spin–orbit coupling, a wide gap in r²SCAN of an oxide of Bi is typically within about 10% of the measured edge of absorption."]}, "run_times": {"this_property": ["r²SCAN relaxation in a fixed cell for the elastic constants, 7 runs (24 atoms, 48 k-points): from 19 s to 2.4 min (both of those: 8 steps) on 16 vCPUs, summing to 5.3 min."]}}